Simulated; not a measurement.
{"formula": "AuMo6Te6", "space_group": "C2", "property": "orbital make-up of the electronic states", "method": {"name": "r²SCAN+rVV10, with Löwdin's projections of the states", "program": "our DFT code", "known_error": "In our tests on 61 crystals, our DFT code and VASP agreed within 0.05 eV on a centre and 1 point on a share nine times in ten, but another choice of orbitals often changes a share by 10 to 60% of itself, and typically moves a centre by 0.1 eV, or by 0.3 for an early metal's d and 0.7 for a metal's p."}, "notes": ["Our DFT code projects the states on free atoms' orbitals, made orthogonal by Löwdin's method, and our own script averages over energy, so counts and shares are approximate.", "A shell's centre is the mean energy of the middle 80% of its filled states, over all its element's atoms, and its marks are the means around their 10% and 90% points. Its count includes its share of the bonds, so a formally empty shell has one too.", "Energies are from the Fermi level, and states are counted down to −12 eV, or −17 for Mo 4d, Te 5s and Te 5p. A shell may have gaps between its marks, so its centre is a mean and needn't be a level. Weight in a distant band can pull a mark far out, and the centre too.", "Densities of states are of both spins, and are converged to about 5%, except beside narrow peaks and in dips. Those at the Fermi level are averaged over about 0.1 eV, so beside a steep edge they take in its tail.", "The rest of the states lies in shells that aren't named, such as most elements' outer s, or in no orbital, as between the atoms. Most metals' empty p shells aren't projected on, so their neighbours' counts and shares take in part of that weight.", "These states are calculated without spin–orbit coupling, which would split Au 5d and Te 5p."], "values": {"filled_shells": {"Au 5d": {"electrons_per_atom": 9.7, "centre_eV": -4.27, "lower_mark_eV": -5.3, "upper_mark_eV": -2.1}, "Mo 4d": {"electrons_per_atom": 5.2, "centre_eV": -2.33, "lower_mark_eV": -4.9, "upper_mark_eV": -0.6}, "Te 5s": {"electrons_per_atom": 1.8, "centre_eV": -11.23, "lower_mark_eV": -12.0, "upper_mark_eV": -6.3}, "Te 5p": {"electrons_per_atom": 4.3, "centre_eV": -2.87, "lower_mark_eV": -5.2, "upper_mark_eV": -0.6}}, "states_at_the_fermi_level_per_eV_per_atom": 0.35, "mean_states_per_eV_per_atom_in_ranges_from_the_fermi_level": {"−1.5 to 0 eV": 0.95, "−0.3 to 0 eV": 0.54, "0 to 0.3 eV": 0.16, "0 to 1.5 eV": 0.25}, "shares_at_the_fermi_level_percent": {"Te 5p": 50, "Mo 4d": 41, "Au 5d": 5, "Te 5s": 1, "the rest": 3}, "states_at_the_fermi_level_per_eV_per_atom_of_its_element": {"Au 5d": 0.22, "Mo 4d": 0.31, "Te 5s": 0.005, "Te 5p": 0.38}}, "structure": {"cell": {"a": 17.66, "b": 4.596, "c": 9.536, "beta": 122.38}, "sites": [["Au", "2a", 0, 0, 0], ["Mo", "4c", 0.1474, 0.2251, 0.9108], ["Mo", "4c", 0.194, 0.7261, 0.812], ["Mo", "4c", 0.2033, 0.7273, 0.0966], ["Te", "4c", 0.0302, 0.7018, 0.786], ["Te", "4c", 0.1308, 0.2253, 0.6019], ["Te", "4c", 0.1612, 0.2499, 0.2283]], "relaxed_in": "r²SCAN+rVV10", "starting_structure": "a guess, made by putting other elements into another crystal's structure, and relaxing or resizing it with learned potentials"}, "ground_state": {"method": "r²SCAN+rVV10", "program": "our DFT code", "energy_above_hull_meV_per_atom": 20, "magnetic_order": "none"}, "notes_on_the_results": {"notes": ["Within 1.5 eV of the Fermi level the density of states, per eV and atom and averaged over about 0.1 eV, is highest (1.24) at −0.80 eV. It stays above half of that from −2.28 to −0.23 eV, which reaches beyond those 1.5 eV. Within 1.5 eV of the Fermi level it is lowest (0.057) at +0.75 eV."]}, "run_times": {"this_property": ["Our DFT code, r²SCAN+rVV10 single point with density of states (13 atoms, 9×9×9 k-mesh, 16×16×16 k-mesh for the density of states): 8.4 min on 16 vCPUs (AMD EPYC)."]}}